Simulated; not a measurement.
{"formula": "ZrCoC", "space_group": "P-62m", "property": "plasma frequency and Fermi velocity", "method": {"name": "r²SCAN", "program": "The DFT code and BoltzTraP2 26.3.1", "known_error": "In our tests on 28 metals, its plasma frequencies missed the measured ones by 13% in the median and were mostly too high, most of all in the magnets Fe and FeSn, at 1.7 and 2.6 times the measured."}, "notes": ["BoltzTraP2 interpolated the bands from 572 irreducible k-points. The sums over the Fermi surface are at 300 K, without spin–orbit coupling. The plasma frequency is Drude's, unscreened. All electrons are taken to have one mean free path λ, which isn't calculated. Correlations that make electrons heavier are left out.", "These are the figures of the magnetic order that is given, and can change much with that order.", "The remaining notes are on the crystal's structure and ground state.", "r²SCAN can give a metal moments that are too large, or that the real one lacks, and can choose the wrong order."], "values": {"plasma_frequency_eV": 1.94, "rms_fermi_velocity_1e5_m_per_s": 2.72, "resistivity_times_mean_free_path_1e-16_ohm_m2": 38.5, "lowest_plasma_frequency_eV": 1.78, "highest_plasma_frequency_eV": 2.23, "resistivity_times_mean_free_path_along_best_axis_1e-16_ohm_m2": 31.6, "resistivity_times_mean_free_path_along_worst_axis_1e-16_ohm_m2": 43.2}, "structure": {"cell": {"a": 6.023, "c": 3.272}, "sites": [["Zr", "3f", 0.4068, 0, 0], ["Co", "3g", 0.7611, 0, 0.5], ["C", "1a", 0, 0, 0], ["C", "2d", "1/3", "2/3", 0.5]], "relaxed_in": "r²SCAN", "starting_structure": "a guess, made by putting other elements into a known structure and scaling its cell"}, "ground_state": {"method": "r²SCAN", "program": "dft", "energy_above_hull_meV_per_atom": 344, "magnetic_order": "antiferromagnetic"}, "notes_on_the_results": {"notes": ["The plasma frequency is 1.78 eV in the ab plane and 2.23 along c, with a root mean square of 1.94. On their own k-mesh, these sums have 0.22 states per eV and atom at the Fermi level.", "The resistivity times λ is 43.2 × 10⁻¹⁶ Ω m² in the ab plane and 31.6 along c, with a harmonic mean of 38.5."]}, "run_times": {"this_property": ["r²SCAN single point with band energies, 8 runs (18 atoms, 8×8×8 k-mesh, spin-polarised): from 26 s (bands at 40 k-points) to 96 s (bands at 320 k-points) on 16 vCPUs (AMD EPYC), summing to 8.8 min.", "BoltzTraP2, band interpolation and Boltzmann transport, 4 runs (18 atoms, 10 bands): from 4 s (40 irreducible k-points) to 7 s (572 irreducible k-points) on 4 vCPUs (AMD EPYC), summing to 20 s.", "Together these used 2.4 vCPU-hours."]}}